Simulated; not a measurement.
{"formula": "Li3Lu(BO3)2", "space_group": "P2_1/c", "property": "orbital make-up of the electronic states", "method": {"name": "r²SCAN, with Löwdin's projections of the states", "program": "our DFT code", "known_error": "In our tests on 61 crystals, our DFT code and VASP agreed within 0.05 eV on a centre and 1 point on a share nine times in ten, but another choice of orbitals often changes a share by 10 to 60% of itself, and typically moves a centre by 0.1 eV, or by 0.3 for an early metal's d and 0.7 for a metal's p."}, "notes": ["Our DFT code projects the states on free atoms' orbitals, made orthogonal by Löwdin's method, and our own script averages over energy, so counts and shares are approximate.", "A shell's centre is the mean energy of the middle 80% of its filled states, over all its element's atoms, and its marks are the means around their 10% and 90% points. Its count includes its share of the bonds, so a formally empty shell has one too.", "What a shell has below the lowest energy that is counted, as in the 2s bands of N, O and F, is left out, so its count can be short.", "Energies are from the valence-band top, and states are counted down to −12 eV. A shell may have gaps between its marks, so its centre is a mean and needn't be a level. Weight in a distant band can pull a mark far out, and the centre too.", "The shares of the highest filled and the lowest empty state are means over any states that are degenerate with them. Those within 0.3 eV can differ, since a flatter band nearby can outweigh that state.", "The d shell of Lu is wide enough to take in part of the neighbours' states, so its weight in the filled states can be too high.", "r²SCAN puts Lu's filled 4f levels too high, so their centre is too shallow, and their share of the highest filled states can be too high.", "These states are calculated without spin–orbit coupling, which would split Lu 4f.", "The remaining notes are on the crystal's structure and ground state.", "The gap in r²SCAN is typically 20 to 30% too narrow, by our tests."], "caution": "Some of these results are doubtful; see the notes after them.", "structure": {"cell": {"a": 4.788, "b": 6.111, "c": 9.512, "beta": 118.99}, "sites": [["Li", "2a", 0, 0, 0], ["Li", "4e", 0.3137, 0.2488, 0.7953], ["Lu", "2c", 0, 0, 0.5], ["B", "4e", 0.3903, 0.684, 0.3772], ["O", "4e", 0.1162, 0.7255, 0.3852], ["O", "4e", 0.3181, 0.2446, 0.9954], ["O", "4e", 0.3834, 0.578, 0.247]], "relaxed_in": "r²SCAN", "starting_structure": "a guess, made by putting other elements into another crystal's structure, and relaxing or resizing it with learned potentials"}, "values": {"filled_shells": {"Lu 5d": {"electrons_per_atom": 1.2, "centre_eV": -3.33, "lower_mark_eV": -5.8, "upper_mark_eV": -1.3}, "Lu 4f": {"electrons_per_atom": 14.0, "centre_eV": -1.66, "lower_mark_eV": -2.1, "upper_mark_eV": -1.1}, "B 2p": {"electrons_per_atom": 1.0, "centre_eV": -4.36, "lower_mark_eV": -5.1, "upper_mark_eV": -3.0}, "O 2p": {"electrons_per_atom": 5.0, "centre_eV": -2.63, "lower_mark_eV": -5.4, "upper_mark_eV": -0.6}}, "shares_within_0.3_eV_of_the_valence_band_top_percent": {"O 2p": 88, "Lu 4f": 10, "Lu 5d": 1, "the rest": 2}, "shares_within_0.3_eV_of_the_conduction_band_bottom_percent": {"Lu 5d": 15, "O 2p": 4, "the rest": 81}, "shares_of_the_highest_filled_state_percent": {"O 2p": 90, "Lu 4f": 9, "the rest": 1}, "shares_of_the_lowest_empty_state_percent": {"Lu 5d": 13, "O 2p": 2, "the rest": 85}}, "ground_state": {"method": "r²SCAN", "program": "our DFT code", "energy_above_hull_meV_per_atom": 7, "magnetic_order": "none"}, "notes_on_the_results": {"notes": ["The rest of the states lies in shells that aren't named, such as most elements' outer s, or in no orbital, as between the atoms. At the conduction-band bottom it is so large that the named shells are a poor description. Most metals' empty p shells aren't projected on, so their neighbours' counts and shares take in part of that weight."]}, "run_times": {"this_property": ["Our DFT code, r²SCAN single point with density of states (24 atoms, 72 k-points, 756-point k-mesh for the density of states): 37 s on 16 vCPUs (Intel Xeon)."]}}